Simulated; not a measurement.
{"material": "Cmcm ScSi(001) on R-3m MgAl₂Se₄(0001)", "family": "metals on semiconductors and insulators", "design": {"substrate": "MgAl2Se4", "film": "ScSi", "fit": 1}, "method": "One abrupt interface between two stoichiometric slabs in vacuum, at 0 K, with the film strained to the substrate. Indices are on the axes of each space group's standard setting. Each crystal was relaxed beforehand in r²SCAN+rVV10 in VASP. The learned potential PET-MAD ranked its faces and endings, and with D3 chose the arrangement, and but for magnetic metals and some other magnets set the film's thinning and inner displacements and each slab's far face, which DFT holds as they are. r²SCAN+rVV10 in our DFT code (PAW, 480 eV, dipole correction) relaxed up to 6 Å on each side of the interface, and the same atoms of each slab alone, for up to three pairs of endings. The values are those of the pair with the highest work of separation less the cost of its two cuts, which is the potential's less what the bare slabs gain in DFT. Band edges are those of the unstrained bulk crystals in HSE06, plus any spin–orbit shift from r²SCAN in VASP, lined up by the atoms' potentials in each slab's middle, and followed to the interface along any field there.", "check_against_measurements": {"summary": "The barriers were compared with published measurements on 249 pairs, whatever face was measured and with a pair's two barriers related by its measured gap, and were 0.45 eV off for electrons and 0.53 for holes (root mean square), with the largest misses on wide gaps. Their differences between two substrates under one metal beat predicting none, though for electrons only narrowly without the gaps of over 5 eV, but those between two metals on one substrate didn't: they were 0.44 eV off against 0.38, though 70% of those measured at 0.2 eV or more had the right sign. The works were compared with those of 62 pairs, mostly from liquid drops on ceramics or glass and then raised by 28% (the median by which the solid metals' calculated surface energies exceed their liquids' measured surface tensions), and were 0.76 J/m² too high on average, most of all on nitrides, SiC and diamond, and their differences were worse than predicting none (1.04 against 0.54 J/m²). The dipole is unchecked. Where two metals' barriers were calculated to differ by 0.65 eV or more, the measured difference was typically a third of that, so a ranking of metals is the calculation's, and may not hold in real contacts. The 25 electron barriers that were calculated at 0.6 eV or less, with 1.5 eV or more for holes, were 0.5 eV too low on average. About a fifth of the library was added after this comparison: most of its magnets, ordered alloys and semimetals, every crystal of over 24 atoms, and those with Pr, Nd or a noble gas. Eleven electron barriers with those metals, seven of them Cr's, were then 0.77 eV off, or 0.43 without Cr on BN, which was 2.2 eV too low. Three more were stopped unfinished.", "properties": {"electron barrier": {"bar": "missed, with an error in a change of substrate of 0.63 eV, against a bar of 0.40 and 1.31 for predicting no change", "least_change_taken_as_resolved": "0.65 eV"}, "hole barrier": {"bar": "missed, with an error in a change of substrate of 0.80 eV, against a bar of 0.40 and 1.71 for predicting no change", "least_change_taken_as_resolved": "0.8 eV"}}, "failed": {"a barrier's change between two metals on one substrate": "an error of 0.44 eV, against a bar of 0.40 and 0.38 for predicting no change", "work of separation": "an error in a change of 1.04 J/m², against a bar of 0.45 and 0.54 for predicting no change"}}, "known_limit": "Against measurements of liquid metals on crystals with a gap, this method's works of separation did worse than predicting no change. They are those of ideal, clean faces, and can be many times the measured ones, above all on diamond, SiC and nitrides. Our DFT code often warns that a k-mesh, which is shifted off Γ, lacks the crystal's symmetry. For 107 bulk crystals with that warning, the HSE06 gaps were within 0.1 eV of VASP's. Its effect on the slabs is untested.", "warnings": ["Nothing tests how far the two crystals would react in time, or whether this interface could be grown. Other faces, endings or oxygen contents can give very different values."], "caution": "Some of these results are doubtful; see the notes after them.", "substrate": {"formula": "MgAl2Se4", "space_group": "R-3m", "lattice_lengths_A": [3.874, 3.874, 38.571], "face": "(0001)", "cells_in_the_ending": 1, "outer_planes_before_relaxing": "Se, Al at 1.1 Å", "on_the_relaxed_bare_face": "each element's outermost atom lies at a depth of 0.0 Å for Se, 1.1 Å for Al and 4.8 Å for Mg", "hse06_gap_eV": 1.96, "r2scan_rvv10_gap_without_spin_orbit_coupling_eV": 1.75, "spin_orbit_coupling_included": true, "bare_ionisation_energy_eV": 5.38, "bare_electron_affinity_eV": 3.43}, "film": {"formula": "ScSi", "space_group": "Cmcm", "lattice_lengths_A": [3.986, 9.885, 3.663], "face": "(001)", "cells_in_the_ending": 1, "outer_planes_before_relaxing": "ScSi, ScSi at 1.8 Å", "on_the_relaxed_bare_face": "each element's outermost atom lies at a depth of 0.0 Å for Si and 0.1 Å for Sc", "note": "The lattice lengths are the unstrained crystal's, and the bare levels the strained film's.", "bare_work_function_eV": 3.66}, "fit": "4 cells of ScSi(001) on 6 of MgAl₂Se₄(0001), with [100] along [1-210], in 78.0 Å² and 140 atoms; the film is strained by +1.8% and −2.8% in the plane and +1.1% along its normal", "values": {"electron_barrier_eV": -0.08, "hole_barrier_eV": 2.04, "work_of_separation_J_per_m2": 0.31, "shortest_distance_across_A": 3.17, "interface_dipole_eV": 0.32}, "standard_errors": {"electron_barrier_eV": 0.2, "hole_barrier_eV": 0.2, "interface_dipole_eV": 0.2}, "definitions": {"electron_barrier_eV": "The substrate's conduction edge less the Fermi level.", "hole_barrier_eV": "The Fermi level less the substrate's valence edge.", "work_of_separation_J_per_m2": "The energy to part the interface into two relaxed slabs, with the film still strained.", "shortest_distance_across_A": "The shortest distance between an atom of the substrate and one of the film.", "interface_dipole_eV": "How far joining raises the film's levels against the substrate's, from where a common vacuum level puts them.", "standard_errors": "Rough allowances for tied endings, a field in a slab, charge in r²SCAN's bands or a semimetal's gap on the k-mesh. They aren't statistical, and leave out the method's own error."}, "search": ["the learned potential PET-MAD, with D3's dispersion, relaxed 32 placings, and has a work of separation of 0.50 J/m² for this one", "MgAl₂Se₄ ends, before relaxing and in one cell of its face, in Se, Al at 1.1 Å", "ScSi ends, before relaxing and in one cell of its face, in ScSi, ScSi at 1.8 Å"], "other_endings": [], "bonding": "shortest distance across 3.17 Å (Sc–Se, the film's atom first); contacts within 1.17 times their covalent radii and 0.7 Å of both atoms' shortest: Sc–Se 5.1 per nm² at 3.17–3.19 Å", "structure": {"cell_A": [[3.874, 0.0, 0.0], [0.0, 20.131, 0.0], [0.0, 0.0, 50.4]], "symbols": "Se Al Se Mg Se Al Se Se Al Se Mg Se Al Se Se Al Se Mg Se Al Se Se Al Se Mg Se Al Se Se Al Se Mg Se Al Se Se Al Se Mg Se Al Se Se Al Se Mg Se Al Se Se Al Se Mg Se Al Se Se Al Se Mg Se Al Se Se Al Se Mg Se Al Se Se Al Se Mg Se Al Se Se Al Se Mg Se Al Se Sc Si Sc Si Sc Si Sc Si Sc Si Sc Si Sc Si Sc Si Sc Si Sc Si Sc Si Sc Si Sc Si Sc Si Sc Si Sc Si Sc Si Sc Si Sc Si Sc Si Sc Si Sc Si Sc Si Sc Si Sc Si Sc Si Sc Si Sc Si", "substrate_atoms": 84, "positions_from_the_learned_potential_A": [[1.94, 1.1, 6.94], [0.0, 2.22, 8.0], [0.0, 2.24, 10.28], [1.94, 1.12, 11.72], [1.94, 3.36, 13.15], [3.87, 0.0, 15.43], [1.94, 1.12, 16.49], [1.94, 3.36, 19.8], [1.94, 1.12, 20.86], [1.94, 1.12, 23.14], [0.0, 0.0, 24.57], [3.85, 2.23, 26.11], [3.73, 2.24, 28.39], [3.6, 20.07, 29.36], [0.0, 4.46, 6.94], [1.94, 5.58, 8.0], [1.94, 5.59, 10.28], [3.87, 4.47, 11.72], [3.87, 6.71, 13.15], [1.94, 3.36, 15.43], [0.0, 4.47, 16.49], [3.87, 6.71, 19.8], [3.87, 4.47, 20.86], [0.0, 4.47, 23.14], [1.94, 3.36, 24.57], [1.96, 5.58, 26.01], [2.01, 5.65, 28.28], [1.8, 3.42, 29.46], [1.94, 7.81, 6.94], [0.0, 8.93, 8.0], [0.0, 8.95, 10.28], [1.94, 7.83, 11.72], [1.94, 10.07, 13.15], [3.87, 6.71, 15.43], [1.94, 7.83, 16.49], [1.94, 10.07, 19.8], [1.94, 7.83, 20.86], [1.94, 7.83, 23.14], [0.0, 6.71, 24.57], [0.04, 8.95, 25.98], [0.22, 8.93, 28.23], [0.1, 6.76, 29.32], [0.0, 11.17, 6.94], [1.94, 12.29, 8.0], [1.94, 12.3, 10.28], [3.87, 11.18, 11.72], [3.87, 13.42, 13.15], [1.94, 10.07, 15.43], [0.0, 11.18, 16.49], [3.87, 13.42, 19.8], [3.87, 11.18, 20.86], [0.0, 11.18, 23.14], [1.94, 10.07, 24.57], [1.96, 12.3, 26.11], [2.07, 12.31, 28.39], [2.19, 10.0, 29.37], [1.94, 14.52, 6.94], [0.0, 15.64, 8.0], [0.0, 15.66, 10.28], [1.94, 14.54, 11.72], [1.94, 16.78, 13.15], [3.87, 13.42, 15.43], [1.94, 14.54, 16.49], [1.94, 16.78, 19.8], [1.94, 14.54, 20.86], [1.94, 14.54, 23.14], [0.0, 13.42, 24.57], [3.85, 15.64, 26.01], [3.79, 15.71, 28.28], [0.13, 13.49, 29.45], [0.0, 17.88, 6.94], [1.94, 19.0, 8.0], [1.94, 19.01, 10.28], [3.87, 17.89, 11.72], [3.87, 20.13, 13.15], [1.94, 16.78, 15.43], [0.0, 17.89, 16.49], [3.87, 20.13, 19.8], [3.87, 17.89, 20.86], [0.0, 17.89, 23.14], [1.94, 16.78, 24.57], [1.9, 19.02, 25.98], [1.7, 19.0, 28.23], [1.82, 16.82, 29.31], [0.95, 4.17, 43.35], [0.95, 1.14, 43.46], [2.89, 1.94, 41.58], [2.89, 4.77, 41.55], [0.95, 4.12, 39.7], [0.95, 1.31, 39.69], [2.89, 1.98, 37.87], [2.89, 4.77, 37.87], [0.96, 4.12, 36.04], [0.98, 1.31, 36.04], [2.94, 1.98, 34.17], [2.9, 4.78, 34.19], [1.0, 4.21, 32.28], [1.04, 1.25, 32.34], [0.95, 14.23, 43.35], [0.95, 11.2, 43.46], [2.89, 12.01, 41.58], [2.89, 14.83, 41.55], [0.95, 14.18, 39.7], [0.95, 11.38, 39.69], [2.89, 12.05, 37.87], [2.89, 14.84, 37.87], [0.94, 14.19, 36.04], [0.93, 11.37, 36.04], [2.84, 12.05, 34.17], [2.88, 14.84, 34.19], [0.9, 14.27, 32.28], [0.87, 11.31, 32.33], [2.89, 19.27, 43.35], [2.89, 16.23, 43.46], [0.95, 17.04, 41.58], [0.95, 19.87, 41.55], [2.89, 19.22, 39.7], [2.89, 16.41, 39.69], [0.95, 17.08, 37.87], [0.95, 19.87, 37.87], [2.91, 19.23, 36.03], [2.89, 16.42, 36.03], [0.96, 17.07, 34.13], [1.0, 19.89, 34.16], [2.98, 19.4, 32.26], [2.88, 16.26, 32.31], [2.89, 9.2, 43.35], [2.89, 6.17, 43.46], [0.95, 6.97, 41.58], [0.95, 9.8, 41.55], [2.89, 9.15, 39.7], [2.89, 6.35, 39.69], [0.95, 7.01, 37.87], [0.95, 9.81, 37.87], [2.87, 9.16, 36.03], [2.89, 6.35, 36.03], [0.95, 7.01, 34.13], [0.9, 9.82, 34.16], [2.8, 9.33, 32.26], [2.9, 6.2, 32.31]], "relaxed_positions_A": [[1.94, 1.1, 6.94], [0.0, 2.22, 8.0], [0.0, 2.24, 10.28], [1.94, 1.12, 11.72], [1.94, 3.36, 13.15], [3.87, 0.0, 15.43], [1.94, 1.12, 16.49], [1.94, 3.36, 19.8], [1.94, 1.12, 20.86], [1.94, 1.12, 23.14], [0.0, 0.0, 24.57], [3.85, 2.24, 26.09], [3.76, 2.24, 28.38], [3.63, 20.07, 29.33], [0.0, 4.46, 6.94], [1.94, 5.58, 8.0], [1.94, 5.59, 10.28], [3.87, 4.47, 11.72], [3.87, 6.71, 13.15], [1.94, 3.36, 15.43], [0.0, 4.47, 16.49], [3.87, 6.71, 19.8], [3.87, 4.47, 20.86], [0.0, 4.47, 23.14], [1.94, 3.36, 24.57], [1.96, 5.58, 25.99], [2.01, 5.63, 28.28], [1.82, 3.41, 29.42], [1.94, 7.81, 6.94], [0.0, 8.93, 8.0], [0.0, 8.95, 10.28], [1.94, 7.83, 11.72], [1.94, 10.07, 13.15], [3.87, 6.71, 15.43], [1.94, 7.83, 16.49], [1.94, 10.07, 19.8], [1.94, 7.83, 20.86], [1.94, 7.83, 23.14], [0.0, 6.71, 24.57], [0.03, 8.95, 25.95], [0.21, 8.94, 28.22], [0.11, 6.75, 29.29], [0.0, 11.17, 6.94], [1.94, 12.29, 8.0], [1.94, 12.3, 10.28], [3.87, 11.18, 11.72], [3.87, 13.42, 13.15], [1.94, 10.07, 15.43], [0.0, 11.18, 16.49], [3.87, 13.42, 19.8], [3.87, 11.18, 20.86], [0.0, 11.18, 23.14], [1.94, 10.07, 24.57], [1.96, 12.3, 26.09], [2.05, 12.3, 28.38], [2.17, 10.0, 29.33], [1.94, 14.52, 6.94], [0.0, 15.64, 8.0], [0.0, 15.66, 10.28], [1.94, 14.54, 11.72], [1.94, 16.78, 13.15], [3.87, 13.42, 15.43], [1.94, 14.54, 16.49], [1.94, 16.78, 19.8], [1.94, 14.54, 20.86], [1.94, 14.54, 23.14], [0.0, 13.42, 24.57], [3.85, 15.65, 25.99], [3.79, 15.7, 28.28], [0.1, 13.48, 29.42], [0.0, 17.88, 6.94], [1.94, 19.0, 8.0], [1.94, 19.01, 10.28], [3.87, 17.89, 11.72], [3.87, 20.13, 13.15], [1.94, 16.78, 15.43], [0.0, 17.89, 16.49], [3.87, 20.13, 19.8], [3.87, 17.89, 20.86], [0.0, 17.89, 23.14], [1.94, 16.78, 24.57], [1.9, 19.02, 25.95], [1.72, 19.0, 28.21], [1.82, 16.82, 29.29], [0.96, 4.16, 43.45], [0.96, 1.13, 43.56], [2.89, 1.93, 41.68], [2.89, 4.76, 41.65], [0.96, 4.11, 39.8], [0.96, 1.31, 39.79], [2.89, 1.98, 37.97], [2.89, 4.77, 37.97], [0.96, 4.15, 36.11], [0.97, 1.34, 36.12], [2.94, 1.96, 34.24], [2.9, 4.79, 34.24], [1.0, 4.18, 32.39], [1.04, 1.23, 32.38], [0.96, 14.23, 43.45], [0.96, 11.2, 43.56], [2.89, 12.0, 41.68], [2.89, 14.83, 41.65], [0.96, 14.18, 39.8], [0.96, 11.37, 39.79], [2.89, 12.04, 37.97], [2.89, 14.83, 37.97], [0.95, 14.21, 36.11], [0.93, 11.41, 36.12], [2.84, 12.03, 34.24], [2.88, 14.86, 34.24], [0.91, 14.25, 32.39], [0.87, 11.29, 32.37], [2.89, 19.26, 43.45], [2.89, 16.23, 43.56], [0.96, 17.03, 41.68], [0.96, 19.86, 41.65], [2.89, 19.21, 39.8], [2.89, 16.41, 39.79], [0.95, 17.07, 37.97], [0.95, 19.87, 37.97], [2.91, 19.25, 36.1], [2.89, 16.45, 36.11], [0.96, 17.05, 34.2], [1.0, 19.9, 34.23], [2.96, 19.37, 32.37], [2.89, 16.26, 32.35], [2.89, 9.2, 43.45], [2.89, 6.16, 43.56], [0.96, 6.97, 41.68], [0.96, 9.8, 41.65], [2.89, 9.14, 39.8], [2.89, 6.34, 39.79], [0.95, 7.01, 37.97], [0.95, 9.8, 37.97], [2.87, 9.18, 36.1], [2.89, 6.38, 36.11], [0.95, 6.99, 34.2], [0.91, 9.83, 34.23], [2.82, 9.31, 32.37], [2.89, 6.19, 32.35]], "largest_force_eV_per_A": 0.021}, "notes_on_the_results": {"warnings": ["The Fermi level has reached r²SCAN's own conduction band, whose carriers hold it back, so the barriers are less sure. The edges are read just behind the relaxed atoms.", "A negative barrier's size isn't reliable, since the edges were corrected after the charge had settled, and the k-mesh misses the band's extremum. It means that there is little or no barrier, and that the other is about the gap."]}, "run_times": ["structure search with the learned potential PET-MAD and D3 (140 atoms): 144 s on 16 vCPUs (AMD EPYC).", "r²SCAN+rVV10 potentials and edges of a bulk crystal in our DFT code (7 atoms): 10 s on 16 vCPUs (AMD EPYC).", "HSE06 band edges of a bulk crystal in our DFT code (7 atoms): 10 s on 16 vCPUs (AMD EPYC).", "r²SCAN+rVV10 relaxation of a slab in our DFT code, 3 runs (56 to 140 atoms): 130 to 958 s each on 16 vCPUs (Intel Xeon).", "r²SCAN+rVV10 single point of a slab in our DFT code, 3 runs (56 to 140 atoms): 82 to 451 s each on 16 vCPUs (Intel Xeon)."]}